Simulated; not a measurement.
{"reaction": "AlH(CH3)2 + H2O2 → Al(CH3)2(OOH) + H2", "what": "Protolysis in the gas: the OOH of H2O2 takes the place of H on Al, and that leaves with its H.", "about": "One reaction of two uncharged molecules in the gas. The first is a precursor for atomic layer or chemical vapour deposition, a fragment of one or the product of its earlier exchanges, and the other a co-reactant, etchant, by-product or radical that it may meet. Such reactions run where doses overlap, and are only analogues of those on a surface. The reaction was listed by rule, so the same pair may react faster in another way, and its molecules may never have been made. Each is taken as a monomer, though some, such as BH3 and many of Al's, dimerise. Formulas show which atoms are joined, and no multiple bonds.", "method": {"program": "PySCF 2.15.1, in Gaussian basis sets with density fitting. Elements beyond Kr have scalar-relativistic core potentials, and lighter ones no relativity.", "search": "The learned potential OrbMol-v2 searched each molecule's shapes, conformers and spins. It sought the path from random guesses with the bonds half made, and by drawing the free molecules together, and followed each saddle down on both sides. Isomers of one complex are taken to interconvert freely.", "structures": "The lowest few forms of each molecule and the lowest path's saddles were relaxed in ωB97X-D3(BJ), in def2-TZVP with def2-SVP on C and H. So were that path's intermediates, and the reactants' complex and the deepest one where the potential binds them by over 34 kJ/mol, in one whole spin. That functional also gave the harmonic vibrations (by finite differences), the dipoles, the Mayer bond orders and the Hirshfeld charges, whose free atoms are spherical, spin-restricted Hartree–Fock ones.", "energies": "Single points on those structures in def2-TZVPD, with no counterpoise correction. ωB97M-V is the main method, and each molecule has the spin that is lowest in it. Open shells are unrestricted, and so is a singlet saddle, pair's complex or molecule with a partly filled d shell, where ωB97X-D3(BJ) finds that lower. Those states were tested for stability only in that functional, from which the others start. The d⁰ molecules of Cr, Ru and Os were tested too, unless a doubt says otherwise, but are taken as open shells only where all four functionals prefer that by 8 kJ/mol or more, since exact exchange favours it. Other singlet molecules are restricted and untested. r²SCAN has no exact exchange, and usually puts barriers too low. Spin–orbit coupling is left out, but for the levels of free O, OH and halogen atoms, which are from separate first-order PBE0 runs in our DFT code.", "CCSD(T)": "On restricted Hartree–Fock orbitals with a frozen core, in def2-TZVPP, plus MP2's change on going to def2-QZVPP. It isn't extrapolated to a complete basis. Transition metals' outer s and p shells, and the d shells of Ga to Br and In to I, are correlated in these valence bases with no counterpoise correction, which overbinds their saddles and complexes (by up to 26 kJ/mol, or 39%, in a few tests in MP2).", "thermal_terms": "Ideal gases at 1 bar, of rigid rotors with unscaled harmonic vibrations, each in one conformer. The entropy of modes under about 100 cm⁻¹ is damped by Grimme's formula. All the methods share these terms.", "rates": "Transition-state theory from the free reactants over each saddle, with Eckart's tunnelling. That is in series with their meeting, as hard spheres 5 Å across, and with the products' parting, by detailed balance with such a meeting (or for a single product, with its falling apart at kT/h). They're forward rates, in the limit of high pressure, with any complex in a steady state. An error of 10 kJ/mol changes one eightfold at 300 °C. The shared entropies' error can be tenfold too, and isn't in the spread."}, "known_errors": ["Against measurements on small molecules, ωB97M-V missed three of our five marks. Its reaction enthalpies are off by 7 kJ/mol on average (8%) in 27 cases with no transition metal, which passed, and by 20 (24%) in 14 with one, which missed. Its 16 rates of abstraction are off threefold on average, which passed. Its 12 other rates are off twentyfold, and their changes between like cases by 106%, which missed. The worst are its only two of transition metals: Ti(NMe2)4 with NH3 is ten million times too slow, for no known reason, and Fe(CO)4 with H2, which changes spin, 20,000 times too fast. Its 20 activation energies are off by 7 kJ/mol (42%), which missed. In that order CCSD(T), which lacks that Ti case, is off by 6%, 16%, elevenfold, eightfold and 21%. Four more cases have no calculated rate. Nearly all the rates are of silanes and germanes, and none is of Mo, W, Ru, Rh or Ir, nor of an exchange between centres, a silylation, an addition to an oxo or a transfer of O.", "In 47 random cases with a rate, most of them small, a separate search from other random starts gave one over ten times higher in 1 (2%), by 300,000 times, and over ten times lower in 2.", "DFT refines only the potential's lowest saddle for a stage, unless that fails. "], "molecules": {"AlH(CH3)2": {"spin": "singlet", "reacting_bonds": ["Al–H 1.59 Å, order 0.94"], "charges_e": ["Al +0.55"], "dipole_D": 0.75, "symmetry_number": 2}, "H2O2": {"spin": "singlet", "reacting_bonds": ["H–O 0.97 Å, order 0.98"], "dipole_D": 1.85, "symmetry_number": 2}, "Al(CH3)2(OOH)": {"spin": "singlet", "reacting_bonds": ["Al–O 1.80 Å, order 0.80; summed over that group's 2 donor atoms, 1.28"], "charges_e": ["Al +0.55"], "dipole_D": 1.83, "symmetry_number": 1}, "H2": {"spin": "singlet", "reacting_bonds": ["H–H 0.76 Å, order 1.00"], "dipole_D": 0.0, "symmetry_number": 2}}, "reaction_enthalpy_at_298_K_kJ_mol": {"ωB97M-V": -143.3, "PW6B95-D3(BJ)": -145.5, "PBE0-D3(BJ)": -134.7, "r²SCAN-D4": -154.3, "CCSD(T)": -149.0, "range": "19.6 kJ/mol, 13% of their mean size", "signs": "agree"}, "of_which_zero_point_kJ_mol": -12.3, "reaction_entropy_at_298_K_J_mol_K": -48.8, "ωB97M-V_reaction_free_energy_at_1_bar_kJ_mol": {"100 °C": -125.2, "200 °C": -120.9, "300 °C": -116.9, "400 °C": -113.2}, "paths": [{"whole_spin": "singlet", "tries": 248, "path": "The lowest found. A lower one may exist.", "stages": [{"saddle_between": "the reactants' complex and the products' complex, by descents in DFT", "imaginary_mode_cm-1": "1099i", "enthalpy_over_the_free_reactants_at_298_K_kJ_mol": {"ωB97M-V": -22.8, "PW6B95-D3(BJ)": -23.4, "PBE0-D3(BJ)": -30.4, "r²SCAN-D4": -45.4, "CCSD(T)": -19.7, "range": "25.7 kJ/mol, 91% of their mean size", "signs": "agree"}, "of_which_zero_point_kJ_mol": -1.4, "entropy_at_298_K_J_mol_K": -160.8, "parting": ["Al–H 1.78 Å, order 0.54", "H–O 1.21 Å, order 0.43"], "forming": ["Al–O 1.95 Å, order 0.52; summed over that group's 2 donor atoms, 0.58", "H–H 1.09 Å, order 0.40"], "other_bonds_between_the_two": ["Al–H 1.83 Å, order 0.19"], "charge_on_the_first_reactants_atoms_e": 0.02, "structure_Å": "Al 0.00 0.00 0.00; C -1.34 -1.31 0.53; H -2.19 -0.83 1.04; H -0.92 -2.05 1.24; H -1.74 -1.87 -0.33; C 0.90 1.28 1.15; H 0.17 1.96 1.63; H 1.46 0.78 1.95; H 1.61 1.91 0.59; H 1.09 -0.70 -1.22; O 0.04 2.04 -1.90; H -0.31 2.27 -2.78; O -0.50 0.73 -1.74; H 0.44 -0.03 -1.77"}], "lowest_complexes_found": [{"what": "the reactants' complex", "enthalpy_over_the_free_reactants_at_298_K_kJ_mol": {"ωB97M-V": -73.8, "PW6B95-D3(BJ)": -72.9, "PBE0-D3(BJ)": -75.2, "r²SCAN-D4": -80.6, "range": "7.7 kJ/mol, 10% of their mean size", "signs": "agree"}, "entropy_at_298_K_J_mol_K": -162.9, "parting": ["Al–H 1.63 Å, order 0.84", "H–O 0.99 Å, order 0.89"], "forming": ["Al–O 2.05 Å, order 0.41; summed over that group's 2 donor atoms, 0.45", "H–H 1.66 Å, order 0.10"], "charge_on_the_first_reactants_atoms_e": -0.18}]}], "rates": {"°C": [100, 200, 300, 400], "log10_rate_constant_cm3_per_molecule_and_s": {"ωB97M-V": [-11.6, -12.1, -12.4, -12.5], "PW6B95-D3(BJ)": [-11.5, -12.0, -12.3, -12.5], "PBE0-D3(BJ)": [-10.6, -11.3, -11.7, -12.0], "r²SCAN-D4": [-9.4, -9.8, -10.4, -10.8], "CCSD(T)": [-12.1, -12.4, -12.7, -12.8], "range": [2.7, 2.6, 2.3, 2.0]}, "ωB97M-V_log10_chance_per_collision": [-2.3, -2.8, -3.1, -3.4], "ωB97M-V_limited_at_300_°C_by": "a saddle", "ωB97M-V_tunnelling_factor_at_the_highest_saddle": [1.0, 1.0, 1.0, 1.0]}, "doubts": ["Some of these results are doubtful; see the notes after them."], "notes_on_the_results": {"doubts": ["Its highest saddle lies below the free reactants in electronic energy, where transition-state theory overstates the rate. No barrier was sought on the way into the complex before it."]}, "run_times": ["search over shapes, conformers and spins, with the learned potential OrbMol-v2, 4 runs (2 to 12 atoms): 12 to 21 s each on 4 vCPUs (AMD EPYC, Intel Xeon).", "ωB97X-D3(BJ) relaxations and vibrations, and single points in four functionals, in PySCF, 3 runs (2 to 10 atoms): 8 to 106 s each on 4 vCPUs (AMD EPYC).", "ωB97X-D3(BJ) relaxations and vibrations, and single points in four functionals, in PySCF (12 atoms): 241 s on 8 vCPUs (AMD EPYC).", "search for a reaction's path, with the learned potential OrbMol-v2, 2 runs (14 atoms): 213 to 706 s each on 16 vCPUs (AMD EPYC, Intel Xeon).", "ωB97X-D3(BJ) saddle search and vibrations, and single points in four functionals, in PySCF (14 atoms): 636 s on 8 vCPUs (Intel Xeon).", "ωB97X-D3(BJ) relaxation of a complex, its vibrations, and single points in four functionals, in PySCF (14 atoms): 393 s on 8 vCPUs (Intel Xeon).", "CCSD(T) in a triple-zeta basis, and MP2 in that and a quadruple-zeta one, in PySCF, 2 runs (12 to 14 atoms): 473 to 641 s each on 8 vCPUs (AMD EPYC).", "CCSD(T) in a triple-zeta basis, and MP2 in that and a quadruple-zeta one, in PySCF, 3 runs (2 to 10 atoms): 4 to 158 s each on 4 vCPUs (AMD EPYC)."]}